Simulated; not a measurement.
{"formula": "HfMnAu4", "space_group": "C2/m", "property": "Bader charges", "method": {"name": "r²SCAN, with Bader's analysis of the density", "program": "our DFT code", "known_error": "In our tests on over 100 crystals, our DFT code's and VASP's mean charges of an element differed by 0.01 e in the median, and by about 0.3 e at most, in perchlorates, where our DFT code's match a calculation with all the electrons."}, "notes": ["A Bader charge is not an oxidation state: in a salt it's usually smaller, and in an alloy it also counts how the atoms share the space.", "Our own script averages the atoms' charges, and gives any maximum of the density on a bond between two like atoms of a non-metal or metalloid to those atoms.", "Electrons between the atoms, as in an electride, count as an atom's unless the density has a maximum there.", "The values leave out spin–orbit coupling.", "The remaining notes are on the crystal's structure and ground state.", "r²SCAN can give a metal moments that are too large, or that the real one lacks, and can choose the wrong order."], "structure": {"cell": {"a": 9.353, "b": 3.511, "c": 6.949, "beta": 111.42}, "sites": [["Hf", "2a", 0, 0, 0], ["Mn", "2c", 0, 0, 0.5], ["Au", "4i", 0.3358, 0, 0.1707], ["Au", "4i", 0.338, 0, 0.6656]], "relaxed_in": "r²SCAN", "starting_structure": "a guess, made by putting other elements into another crystal's structure, and relaxing or resizing it with learned potentials"}, "values": {"mean_charges_e": {"Hf": 1.93, "Mn": 1.04, "Au": -0.74}, "mean_basin_volumes_Å3": {"Hf": 12.6, "Mn": 11.4, "Au": 20.6}}, "ground_state": {"method": "r²SCAN", "program": "our DFT code", "energy_above_hull_meV_per_atom": 0, "magnetic_order": "ferromagnetic"}, "run_times": {"this_property": ["Our DFT code, r²SCAN single point with Bader charges (6 atoms, 960 k-points, spin-polarised): 47 s on 16 vCPUs (AMD EPYC)."]}}